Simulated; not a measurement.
{"material": "perovskite BaTiO₃ with 4 Na for Ba and 4 Ta for Ti in 8 formula units, with its cations in a quasi-random order, stress-free", "wanted": "its energy against competing phases", "series": ["perovskite ATiO₃ with 4 Na for A and 4 Ta for Ti in 8 formula units, with its cations in a quasi-random order, stress-free: A changes", "perovskite BaTiO₃ with 4 M for Ba and 4 Ta for Ti in 8 formula units, with its cations in a quasi-random order, stress-free: M changes", "perovskite BaTiO₃ with n times 1 Na for Ba and 1 Ta for Ti, with its cations in a quasi-random order, stress-free: the share changes", "perovskite BaTiO₃ with 4 Na for Ba and 4 M for Ti in 8 formula units, with its cations in a quasi-random order, stress-free: M changes", "perovskite BaTiO₃ with 4 Na for Ba in 8 formula units, made neutral, with its cations in a quasi-random order, stress-free: what makes it neutral changes"], "method": "Plane-wave PAW DFT in VASP 6.6.1 (a patched build, r10), at 0 K and without spin, in a neutral periodic cell, Ba₄Na₄Ti₄Ta₄O₂₄. It has a cutoff of 600 eV, mostly the GW potentials, a correction for Pulay stress, and 8 k-points, moved a quarter of a step off Γ. Its cations' order is the one in that cell whose pair correlations are nearest to a random alloy's. The learned potential PET-MAD searched for distortions from 34 shaken starts, and PBEsol relaxed its lowest 3 minima and went on from the lowest. As the cell repeats, its added Na and Ta atoms form an endless network of sites under 4 Å apart. Each functional relaxed the atoms and the lattice itself, and went on downhill wherever a vibration at Γ was unstable, alone or with a strain, whose stiffness was taken from the learned potential. So only distortions with this cell's period were tried. Each other phase has its own search and relaxations, in a cell and on a k-mesh of its own. HSE06's energies are for the r²SCAN+rVV10 structures, as PBEsol's on a fine k-mesh plus the hybrid's change from it on a coarse one.", "definitions": "A formula unit is that of the undoped host, BaTiO₃, with its share of any added or missing atoms. Energies have no zero-point or thermal part, and no surfaces. A cell's framework is the bonds of the cations on Ti's sites, up to 1.3 times each one's mean length. The cell counts as its phase while it keeps most of the ideal framework's bonds, gains few others, and keeps roughly its shape, so it may be tilted, distorted, or rebuilt around a dopant. Coordinations are Hoppe's effective ones. Other compounds of these elements, which weren't tried, may lie lower.", "known_errors": ["These energies have no check against measurements for such oxides.", "In four cases, finer k-meshes moved these energies by up to 1.5 meV per formula unit (6% of that difference), and HSE06's by up to 4 meV (1% of that one).", "A doped cell is one arrangement, and not an average over them. So the arrangement, and the cell's shape, can decide the sign of a change, and of a trend with the share.", "The learned potential slightly favours polar forms. Of the first 135 cells that were searched again from another seed, two ended lower, by 1 and 4 meV per formula unit. "], "a_formula_unit_could_split_into": {"perovskite BaTiO₃": 0.5, "perovskite NaTaO₃": 0.5}, "its energy over the compounds into which it could split, in meV per formula unit": {"r²SCAN+rVV10": 168.8, "PBEsol": 108.4, "LDA": 143.6, "HSE06": 109.2, "methods_agree_on_the_sign": "yes"}, "each_phase_in_r²SCAN+rVV10": {"perovskite": {"space_group": "Cc", "a_b_c_A": [3.981, 3.981, 3.96], "volume_per_formula_unit_A3": 62.77, "mean_bond_A_and_coordination": {"Ba": [2.809, 11.9], "Na": [2.755, 10.6], "Ti": [1.944, 5.2], "Ta": [1.981, 5.9]}, "framework's_bonds": {"ideal": 48, "lost": 0, "new": 0}, "largest_shift_from_an_ideal_site_A": 0.32, "HSE06_gap_eV": 3.49}, "perovskite BaTiO₃": {"space_group": "R3m", "a_b_c_A": [4.005, 4.005, 4.007], "volume_per_formula_unit_A3": 64.27, "mean_bond_A_and_coordination": {"Ba": [2.829, 11.9], "Ti": [1.952, 5.1]}, "framework's_bonds": {"ideal": 24, "lost": 0, "new": 0}, "largest_shift_from_an_ideal_site_A": 0.19, "HSE06_gap_eV": 3.87}, "perovskite NaTaO₃": {"space_group": "Pnma", "a_b_c_A": [3.866, 3.866, 3.871], "volume_per_formula_unit_A3": 57.84, "mean_bond_A_and_coordination": {"Na": [2.517, 7.7], "Ta": [1.979, 6.0]}, "framework's_bonds": {"ideal": 24, "lost": 0, "new": 0}, "largest_shift_from_an_ideal_site_A": 0.43, "HSE06_gap_eV": 4.28}}, "run_times": ["a search with the learned potential PET-MAD, 3 runs (20 to 40 atoms): 81 to 272 s each on 16 vCPUs (AMD EPYC).", "PBEsol relaxation in VASP, 4 runs (40 atoms): 367 to 516 s each on 32 vCPUs (AMD EPYC, Intel Xeon).", "PBEsol forces on displaced atoms in VASP, 7 runs (40 atoms): 1,678 to 2,573 s each on 32 vCPUs (AMD EPYC).", "r²SCAN+rVV10 relaxation in VASP, 2 runs (40 atoms): 748 to 1,549 s each on 32 vCPUs (AMD EPYC).", "PBEsol permittivity and Born charges by perturbation theory in VASP, 2 runs (40 atoms): 1,320 to 2,922 s each on 32 vCPUs (AMD EPYC).", "r²SCAN+rVV10 forces on displaced atoms in VASP, 7 runs (40 atoms): 642 to 1,621 s each on 32 vCPUs (AMD EPYC).", "r²SCAN+rVV10 forces on a crystal that slides across the grid in VASP, 6 runs (20 to 40 atoms): 260 to 2,492 s each on 16 vCPUs (AMD EPYC).", "r²SCAN+rVV10 relaxation under constant forces in VASP, 6 runs (40 atoms): 708 to 3,236 s each on 32 vCPUs (AMD EPYC).", "r²SCAN+rVV10 levels on a fine mesh in VASP (40 atoms): 1,354 s on 32 vCPUs (AMD EPYC).", "PBEsol relaxation under constant forces in VASP, 2 runs (40 atoms): 356 to 651 s each on 32 vCPUs (AMD EPYC, Intel Xeon).", "PBEsol levels on a fine mesh in VASP, 2 runs (40 atoms): 596 to 1,257 s each on 32 vCPUs (AMD EPYC).", "LDA relaxation in VASP (40 atoms): 495 s on 32 vCPUs (AMD EPYC).", "LDA forces on displaced atoms in VASP, 3 runs (40 atoms): 330 to 1,751 s each on 32 vCPUs (AMD EPYC).", "LDA permittivity and Born charges by perturbation theory in VASP (40 atoms): 2,613 s on 32 vCPUs (AMD EPYC).", "LDA relaxation under constant forces in VASP, 3 runs (40 atoms): 385 to 1,253 s each on 32 vCPUs (AMD EPYC, Intel Xeon).", "LDA levels on a fine mesh in VASP (40 atoms): 523 s on 32 vCPUs (AMD EPYC).", "HSE06 single point in VASP, 3 runs (20 to 40 atoms): 410 to 2,788 s each on 32 vCPUs (AMD EPYC).", "dielectric-dependent hybrid single point in VASP (40 atoms): 1,604 s on 32 vCPUs (Intel Xeon).", "PBEsol relaxation in VASP, 7 runs (20 atoms): 74 to 265 s each on 16 vCPUs (AMD EPYC, Intel Xeon).", "PBEsol forces on displaced atoms in VASP, 4 runs (20 atoms): 404 to 845 s each on 16 vCPUs (AMD EPYC, Intel Xeon).", "r²SCAN+rVV10 relaxation in VASP, 2 runs (20 atoms): 628 to 1,005 s each on 16 vCPUs (AMD EPYC).", "PBEsol permittivity and Born charges by perturbation theory in VASP, 2 runs (20 atoms): 524 to 1,120 s each on 16 vCPUs (AMD EPYC, Intel Xeon).", "r²SCAN+rVV10 forces on displaced atoms in VASP, 5 runs (20 atoms): 590 to 859 s each on 16 vCPUs (AMD EPYC).", "LDA relaxation in VASP, 2 runs (20 atoms): 160 to 174 s each on 16 vCPUs (AMD EPYC, Intel Xeon).", "LDA forces on displaced atoms in VASP, 2 runs (20 atoms): 421 to 547 s each on 16 vCPUs (AMD EPYC).", "PBEsol levels on a fine mesh in VASP, 2 runs (20 atoms): 158 to 291 s each on 16 vCPUs (AMD EPYC)."]}